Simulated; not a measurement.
{"property": "segregation of a dopant, solute or vacancy to a planar fault", "host": "Al3Sc", "host_structure": "L1₂", "fault": "superlattice intrinsic stacking fault on (1 1 1), with a shift of 1/3[-1 -1 2]", "guest": "Cu on a site of Al", "series": ["Guests on sites of Al at the superlattice intrinsic stacking fault on (1 1 1), with a shift of 1/3[-1 -1 2] in L1₂ Al3Sc"], "definition": "A segregation energy is that of the cell with the guest at a site, less that with it at the reference, 10.6 Å from the fault's middle. A negative one means that the fault binds the guest.", "method": "r²SCAN, with plane waves and PAW, in a fixed periodic cell of 120 sites, in which the faults lie 24 Å apart and the guest 10.0 Å from its images. The learned potential PET-MAD, which knows no charge, relaxed 15 starts, with the guest or its neighbours pushed off each site. r²SCAN relaxed every atom, from each ideal site, keeping each start's symmetry. The plane waves faded out smoothly about a cutoff of 450 eV, with Gaussian smearing of 0.2 eV, and energies are taken to zero width. It was relaxed on 3×3×1 k-points, and its energy is on 7×7×2. The DFT code's search for lower electronic states ran on each final structure, on the coarser mesh, and included magnetic ones. PBEsol and RPBE repeated the main sites as single points on r²SCAN's structures, at 360 and 360 eV. The structures were scaled by 0.996 for PBEsol and 1.013 for RPBE, which brings the pure host to that functional's own volume. There is no spin–orbit coupling, and no vibration or temperature. Neighbours are listed out to 3.53 Å, or to 1.22 times the nearest one's distance if that is more.", "known_errors": "These segregation energies haven't been checked against measurements. Wider or longer cells, or denser k-meshes, moved the energies of ten substitutional solutes in nonmagnetic elemental metals by 0.005 eV (5%) on average, and at most by 0.02. Larger cells weren't tried in compounds. A search with three times the starts and no symmetry changed one of 13 cases drawn at random, none of them an interstitial, by over 0.01 eV. That was Ni in TiN, by 0.06, which can leave its site in several directions. A metal's expansion is an estimate, corrected by the finer mesh's stress and a guessed stiffness, and can differ by 0.05 Å from its relaxed structure's.", "segregation_energy_on_the_site_nearest_the_fault's_middle_eV": {"r2SCAN": -0.166, "PBEsol": -0.137, "RPBE": -0.122}, "agreement": "The methods agree on the sign. They span 0.044, or 31% of their mean size.", "sites": [{"height_ang": 1.16, "segregation_energy_eV": {"r2SCAN": -0.166, "PBEsol": -0.137, "RPBE": -0.122}, "r2SCAN": {"without_the_guest": {"neighbours_ang": "2 Al at 2.744, 2 Al at 2.832, 2 Al at 2.854, 2 Sc at 2.891, 1 Sc at 2.910, 1 Sc at 2.919, 2 Al at 3.036", "bader_charge_e": -0.47}, "neighbours_ang": "2 Al at 2.654, 2 Al at 2.760, 2 Al at 2.781, 3 Sc at 2.920, 1 Sc at 2.946, 2 Al at 3.014", "move_off_the_site_ang": 0.03, "bader_charge_e": -1.05, "segregation_on_the_coarser_mesh_eV": -0.146}}, {"height_ang": 3.5, "segregation_energy_eV": {"r2SCAN": -0.019, "PBEsol": -0.005, "RPBE": -0.006}, "r2SCAN": {"without_the_guest": {"neighbours_ang": "2 Al at 2.854, 2 Al at 2.877, 1 Sc at 2.881, 2 Al at 2.886, 3 Sc at 2.890, 2 Al at 2.903", "bader_charge_e": -0.37}, "neighbours_ang": "3 Al at 2.794, 1 Al at 2.798, 2 Al at 2.808, 2 Al at 2.849, 1 Sc at 2.911, 3 Sc at 2.918", "move_off_the_site_ang": 0.02, "bader_charge_e": -0.93, "segregation_on_the_coarser_mesh_eV": -0.01}}, {"height_ang": 5.86, "segregation_energy_eV": {"r2SCAN": -0.021}, "r2SCAN": {"without_the_guest": {"neighbours_ang": "6 Al at 2.888, 4 Sc at 2.892, 2 Al at 2.891", "bader_charge_e": -0.43}, "neighbours_ang": "1 Al at 2.806, 1 Al at 2.811, 5 Al at 2.820, 1 Al at 2.825, 3 Sc at 2.918, 1 Sc at 2.926", "move_off_the_site_ang": 0.01, "bader_charge_e": -0.94, "segregation_on_the_coarser_mesh_eV": -0.025}}, {"height_ang": 8.22, "segregation_energy_eV": {"r2SCAN": -0.019}, "r2SCAN": {"without_the_guest": {"neighbours_ang": "8 Al at 2.890, 3 Sc at 2.891, 1 Sc at 2.902", "bader_charge_e": -0.42}, "neighbours_ang": "6 Al at 2.819, 2 Al at 2.824, 3 Sc at 2.919, 1 Sc at 2.925", "move_off_the_site_ang": 0.0, "bader_charge_e": -0.93, "segregation_on_the_coarser_mesh_eV": -0.015}}, {"height_ang": 10.58, "role": "the reference", "stands_at_eV": 0.0, "r2SCAN": {"without_the_guest": {"neighbours_ang": "8 Al at 2.891, 4 Sc at 2.890", "bader_charge_e": -0.42}, "neighbours_ang": "7 Al at 2.819, 1 Al at 2.822, 2 Sc at 2.916, 2 Sc at 2.919", "move_off_the_site_ang": 0.0, "bader_charge_e": -0.93}}], "change_in_the_fault's_energy_for_each_percent_of_those_sites_mJ_per_m2": {"about": "It's an estimate for dilute guests spread at random, with no segregation. One part sums the energies on the 6 atomic planes of Al nearest the fault, and is uncertain by about 1.9, from the reference alone. The other is from the fault's own stress, as each per cent changes the lattice by −0.057%, taken as alike along all axes.", "r2SCAN": -4.7, "its_parts": {"from_the_sites": -6.9, "from_the_lattice": 2.1}}, "relaxation_volume_at_the_reference_from_the_cell's_pressure_r2SCAN_ang3": -3.9, "clean_fault_r2SCAN": {"energy_mJ_per_m2": 224, "expansion_along_the_normal_ang": -0.08, "volume_for_each_site_ang3": 17.03}, "perfect_crystal_r2SCAN": {"space_group": "Pm-3m (221)", "unstrained_cell_to_which_the_indices_refer": {"a_ang": 4.087, "b_ang": 4.087, "c_ang": 4.087, "alpha": 90.0, "beta": 90.0, "gamma": 90.0}, "bulk_modulus_at_fixed_shape_and_sites_GPa": 94}, "structures_r2SCAN": {"about": "The atoms are those nearest the guest, in Å from it, with z along the fault's normal.", "cell_ang": [[8.669, -5.005, 0.0], [0.0, 10.01, 0.0], [-2.89, -1.668, 23.551]], "at_a_height_of_1.16_ang": ["Cu 0.000 0.000 0.000", "Al -2.652 -0.023 0.004", "Al -1.304 2.313 0.005", "Al -1.318 -0.798 -2.289", "Al 0.036 1.546 -2.288", "Al 0.097 1.577 2.287", "Al -1.317 -0.871 2.290", "Sc -1.352 -2.585 -0.023", "Sc 1.564 2.465 -0.023", "Sc 1.547 -0.889 -2.314", "Sc 1.547 -0.893 2.342", "Al 3.014 -0.021 0.008", "Al 1.527 -2.598 0.008", "Al -2.717 1.572 -2.344", "Al -2.794 1.613 2.351", "Al 2.978 1.613 2.342", "Al 0.092 -3.385 2.342", "Al 0.179 -3.432 -2.332", "Al 3.064 1.566 -2.332", "Al 0.103 -0.053 -4.659", "Sc -4.214 2.434 -0.018", "Sc -1.338 4.108 -2.300", "Sc -4.229 -0.890 2.328", "Sc -1.344 4.106 2.328", "Sc -1.339 0.776 4.682", "Al -2.779 -3.389 2.344", "Al 1.546 0.782 4.692", "Al 0.098 -1.726 4.693", "Al 0.182 -5.015 0.008", "Al 1.552 4.203 -2.335"], "at_the_reference": ["Cu 0.000 0.000 0.000", "Al 0.002 1.627 2.300", "Al -1.408 -0.816 2.301", "Al -2.818 0.003 0.001", "Al 0.000 -1.627 -2.301", "Al 1.409 0.813 -2.302", "Al 2.820 -0.003 0.001", "Al -1.411 2.443 -0.001", "Al 1.414 -2.443 0.001", "Sc -1.457 0.842 -2.378", "Sc -1.458 -2.528 -0.001", "Sc 1.461 2.527 -0.001", "Sc 1.459 -0.843 2.384", "Al -2.888 -1.665 -2.355", "Al 2.887 1.666 2.354", "Al 0.002 -3.334 2.354", "Al -0.001 3.334 -2.355", "Al -2.895 1.672 2.363", "Al 2.894 -1.671 -2.364", "Sc -1.436 0.830 4.706", "Sc 4.325 0.832 -2.350", "Sc 1.442 -4.162 -2.350", "Sc -4.324 -0.833 2.355", "Sc -1.440 4.162 2.355", "Al -0.003 1.668 -4.712", "Al -1.447 -0.832 -4.712", "Al -2.882 -3.337 2.358", "Al 0.001 -1.671 4.714", "Al 2.885 3.337 -2.359", "Al 1.449 0.836 4.714"]}, "run_times": ["r²SCAN relaxation of the perfect crystal, in the DFT code (4 atoms): 14 s on 8 vCPUs (AMD EPYC).", "a search of a boundary's structures on the learned potential PET-MAD (40 atoms): 38 s on 16 vCPUs (Intel Xeon).", "r²SCAN relaxation of a fault, with single points of it and of the perfect crystal, in the DFT code (40 atoms): 290 s on 16 vCPUs (AMD EPYC).", "a search of a guest's sites and forms on the learned potential PET-MAD (120 atoms): 33 s on 16 vCPUs (AMD EPYC).", "r²SCAN runs of the wide cell without a guest, in the DFT code, 2 runs (120 atoms): 69 to 127 s each on 16 vCPUs (AMD EPYC).", "r²SCAN relaxation and single point of a guest at one site, in the DFT code, 5 runs (120 atoms): 454 to 2,070 s each on 16 vCPUs (AMD EPYC, Intel Xeon).", "PBEsol search for the perfect crystal's volume, in the DFT code (4 atoms): 5 s on 8 vCPUs (AMD EPYC).", "PBEsol single points on r²SCAN's structures, in the DFT code, 3 runs (120 atoms): 184 to 424 s each on 16 vCPUs (AMD EPYC, Intel Xeon, Intel Xeon 6975P-C).", "RPBE search for the perfect crystal's volume, in the DFT code (4 atoms): 6 s on 8 vCPUs (AMD EPYC).", "RPBE single points on r²SCAN's structures, in the DFT code, 3 runs (120 atoms): 356 to 1,072 s each on 16 vCPUs (Intel Xeon, Intel Xeon 6975P-C)."]}